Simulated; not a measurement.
{"series": "Ordered monolayers: R–SH → RS* + H*; bare anatase TiO₂(101); 2.07 molecules per nm²", "what_changes": "the tail", "about": "These values are gathered from the members' own records, and the series may have further members that aren't given here. A pair of members is compared in the methods that have both. The methods disagree on it if two put it in opposite orders, each by more than any stated margin, and it's otherwise too close to tell if one is within that margin. Signs are counted likewise. A percentage is null where the mean size is within the margin. Agreement between methods doesn't show that they're right.", "quantities": [{"quantity": "the energy of the equation, per molecule, in eV", "methods_and_checks": ["Plane-wave PAW DFT in VASP 6.6.1, at 0 K with no vibrations. rev-vdW-DF2 relaxed the structures, and r²SCAN+rVV10, optB88-vdW and BEEF-vdW are single points on those. These calculations missed our marks against measured monolayers, as their changes of work function are off by 69 to 87%, mostly too negative, and their energies are unchecked. A second, harder search of 55 random layers found a packing over 0.1 eV lower for 3 of them, by up to 0.3 eV (16%). It moved their changes of work function, which depend strongly on the packing, by about 0.14 eV (12%) on average, and by up to 1.6 eV."], "members": [{"member": "R = 1H,1H,2H,2H-perfluorohexyl", "note": "Protons moved as it relaxed. In each cell the molecules have given none to the face, where by the equation they give 2. The values are of the relaxed structure.", "rev-vdW-DF2": -1.25, "r²SCAN+rVV10": -1.42, "optB88-vdW": -1.6, "BEEF-vdW": -1.02}, {"member": "R = pentafluorophenyl", "rev-vdW-DF2": -1.0, "r²SCAN+rVV10": -1.25, "optB88-vdW": -1.25, "BEEF-vdW": -0.68}, {"member": "R = 1H,1H,2H,2H-perfluorodecyl", "note": "Protons moved as it relaxed. In each cell the molecules have given none to the face, where by the equation they give 2. The values are of the relaxed structure.", "rev-vdW-DF2": -1.47, "r²SCAN+rVV10": -1.69, "optB88-vdW": -1.99, "BEEF-vdW": -1.4}], "agreement": {"margin": 0.1, "all methods": {"on_each_member's_sign": {"agree": 3, "disagree": 0}, "on_each_pair's_order": {"agree": 3, "disagree": 0}}, "r²SCAN+rVV10 against rev-vdW-DF2": {"on_each_member's_sign": {"agree": 3, "disagree": 0}, "on_each_pair's_order": {"agree": 3, "disagree": 0}, "mean_difference": -0.213, "mean_absolute_difference_as_percent_of_the_mean_size": 17.2, "mean_absolute_difference_in_changes_between_members_as_percent_of_their_mean_size": 17.0}, "optB88-vdW against rev-vdW-DF2": {"on_each_member's_sign": {"agree": 3, "disagree": 0}, "on_each_pair's_order": {"agree": 3, "disagree": 0}, "mean_difference": -0.373, "mean_absolute_difference_as_percent_of_the_mean_size": 30.1, "mean_absolute_difference_in_changes_between_members_as_percent_of_their_mean_size": 57.4}, "BEEF-vdW against rev-vdW-DF2": {"on_each_member's_sign": {"agree": 3, "disagree": 0}, "on_each_pair's_order": {"agree": 3, "disagree": 0}, "mean_difference": 0.207, "mean_absolute_difference_as_percent_of_the_mean_size": 16.7, "mean_absolute_difference_in_changes_between_members_as_percent_of_their_mean_size": 53.2}}}, {"quantity": "the change of work function, in eV", "methods_and_checks": ["Plane-wave PAW DFT in VASP 6.6.1, at 0 K with no vibrations. rev-vdW-DF2 relaxed the structures, and r²SCAN+rVV10, optB88-vdW and BEEF-vdW are single points on those. These calculations missed our marks against measured monolayers, as their changes of work function are off by 69 to 87%, mostly too negative, and their energies are unchecked. A second, harder search of 55 random layers found a packing over 0.1 eV lower for 3 of them, by up to 0.3 eV (16%). It moved their changes of work function, which depend strongly on the packing, by about 0.14 eV (12%) on average, and by up to 1.6 eV."], "members": [{"member": "R = 1H,1H,2H,2H-perfluorohexyl", "note": "Protons moved as it relaxed. In each cell the molecules have given none to the face, where by the equation they give 2. The values are of the relaxed structure.", "rev-vdW-DF2": -0.73, "r²SCAN+rVV10": -0.75, "optB88-vdW": -0.74, "BEEF-vdW": -0.72}, {"member": "R = pentafluorophenyl", "rev-vdW-DF2": 0.39, "r²SCAN+rVV10": 0.45, "optB88-vdW": 0.39, "BEEF-vdW": 0.45}, {"member": "R = 1H,1H,2H,2H-perfluorodecyl", "note": "Protons moved as it relaxed. In each cell the molecules have given none to the face, where by the equation they give 2. The values are of the relaxed structure.", "rev-vdW-DF2": -0.26, "r²SCAN+rVV10": -0.26, "optB88-vdW": -0.26, "BEEF-vdW": -0.24}], "agreement": {"margin": 0.3, "all methods": {"on_each_member's_sign": {"agree": 2, "disagree": 0, "too_close_to_tell": 1}, "on_each_pair's_order": {"agree": 3, "disagree": 0}}, "r²SCAN+rVV10 against rev-vdW-DF2": {"on_each_member's_sign": {"agree": 2, "disagree": 0, "too_close_to_tell": 1}, "on_each_pair's_order": {"agree": 3, "disagree": 0}, "mean_difference": 0.0133, "mean_absolute_difference_as_percent_of_the_mean_size": 5.8, "mean_absolute_difference_in_changes_between_members_as_percent_of_their_mean_size": 7.1}, "optB88-vdW against rev-vdW-DF2": {"on_each_member's_sign": {"agree": 2, "disagree": 0, "too_close_to_tell": 1}, "on_each_pair's_order": {"agree": 3, "disagree": 0}, "mean_difference": -0.00333, "mean_absolute_difference_as_percent_of_the_mean_size": 0.7, "mean_absolute_difference_in_changes_between_members_as_percent_of_their_mean_size": 0.9}, "BEEF-vdW against rev-vdW-DF2": {"on_each_member's_sign": {"agree": 2, "disagree": 0, "too_close_to_tell": 1}, "on_each_pair's_order": {"agree": 3, "disagree": 0}, "mean_difference": 0.03, "mean_absolute_difference_as_percent_of_the_mean_size": 6.5, "mean_absolute_difference_in_changes_between_members_as_percent_of_their_mean_size": 4.5}}}]}